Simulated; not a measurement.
{"property": "nucleation of a metal on a surface: a small cluster, flat against heaped", "metal": "Mn", "atoms": 6, "substrate": "θ-TaN(0001), with a full layer of NH in the places of the next N", "series": ["Mn clusters on θ-TaN(0001), with a full layer of NH in the places of the next N, by the number of atoms", "Clusters of 6 atoms on θ-TaN(0001), with a full layer of NH in the places of the next N, by the metal", "Clusters of 6 Mn atoms, by the substrate"], "slab": "The slab was cut from the bulk crystal, with 7 atomic layers, and Ta outermost on both sides before its top was covered. The lowest 3 are held at the bulk's places. Its cell has 108 atoms. θ-TaN has the structure of WC, and isn't the usual hexagonal phase, ε. Barrier films are mostly cubic or amorphous. The full, ordered layer is an idealised ending.", "method": "Plane-wave PAW DFT, with a dipole correction, a 3×3 k-mesh and 0.15 eV of Gaussian smearing, from which the energies are extrapolated to none. PBEsol (cutoff 510 eV) chose the structures. r²SCAN+rVV10 (510 eV) and RPBE (510 eV) relaxed those again wherever they give a value, with no wider search. All are on r²SCAN+rVV10's lattice. In the DFT code each final energy had a search for lower electronic states with collinear spins, which doesn't try every magnetic order. There is no spin–orbit, zero-point or thermal term, and no vibrations were calculated. The free atom is in each method's lowest state, which needn't be the real atom's.", "search": "The learned potentials PET-MAD-S v1.6.0 and PET-OMat-S v1.0.0 (with D3) and a third one relaxed 610 random, grown and altered starts, some of them as deep as the lone adatom, and any that split or came within 4.3 Å of its periodic image was dropped. PBEsol at 450 eV on a 2×2 k-mesh shifted off Γ began to relax 21 of their low structures, and went on with 9, of which 5 had the full settings. A potential also chose some of the relaxations' steps, but every structure here ends on DFT's own forces (at most 0.06 eV/Å, or 0.08 in the other relaxed methods). r²SCAN+rVV10's values for the flat cluster of 4 are from another structure, which another search had chosen, and which is 0.60 eV lower in that method. RPBE's values for the flat cluster of 5 are from another structure, which another search had chosen, and which is 0.26 eV lower in that method. r²SCAN+rVV10's values for the flat cluster of 5 are from another structure, which another search had chosen, and which is 0.15 eV lower in that method.", "definitions": "A cluster is heaped if an atom sits on top of others, or stands over 1.2 Å above one and clearly further from the slab, so an upright one counts. Any other is called flat, and can be tilted, puckered or even three-dimensional. Either may be a saddle. One under which a bond of the slab has parted counts apart, as reacted. Reactions, alloying and defects weren't searched for. But for their difference, the energies are of the lower of flat and heaped, and a positive binding is a gain.", "known_errors": "This method missed our own marks against measurements. In r²SCAN+rVV10, dimers' binding on metals had a median error of 47% (0.09 eV; always guessing the measured median gives 34%), too strong in 6 of 14, with the right sign in 10 of 11 changes over 0.1 eV. Lone atoms' binding, nearly all on metals, had a median error of 26% (0.53 eV; always guessing the measured median gives 15%), too strong in 21 of 26, with the right sign in 48 of 62 changes over 0.1 eV. Whether the flat cluster of six is the lower gave the observed wetting in 50 of 59 pairs, and wrongly said 'wets' in 9 and 'does not wet' in 0, while guessing that metals alone are wetted gets 50. No nitride, silica or passivated face was among these. A search of twice the effort from another seed, on 25 random pairs of this sort, ended over 0.1 eV lower for 8 of 129 structures and as much higher for 1 (by at most 1.2 eV, or 11% of that one's binding against free atoms). It found 6 forms that the first hadn't, and missed 3. With a denser mesh (and a metal one layer thicker) or a wider sheet, the binding per atom of 12 clusters of four against free atoms moved by at most 0.09 eV (2%). Heaped less flat moved by at most 0.11 eV (10% of its mean size), but for one case whose new search missed the lowest heap, by 2.0 eV.", "doubts": ["Some of these results are doubtful; see the notes after them."], "energies_eV": {"heaped less flat, for the whole cluster (positive if flat is lower)": {"PBEsol": -3.77}, "binding per atom, against lone adatoms": {"PBEsol": -0.14}, "binding of the last atom, against a lone adatom": {"PBEsol": -0.08}, "binding per atom, against free atoms": {"PBEsol": 2.85}, "binding against two clusters, of 4 and 2 atoms": {"PBEsol": -0.53}, "binding against two clusters, of 3 and 3 atoms": {"PBEsol": -1.57}}, "changes_of_form": ["In r²SCAN+rVV10 the flat cluster came too near its periodic image.", "In RPBE the flat cluster came too near its periodic image.", "In r²SCAN+rVV10 the heaped cluster reacted with the surface.", "In RPBE the heaped cluster reacted with the surface.", "The methods' values for the heaped cluster are of unlike magnetic states, whose atoms' moments sum to 1.4 μB in PBEsol, 7.8 μB in r²SCAN+rVV10 and 4.0 μB in RPBE."], "reacted_over_the_lowest_intact_in_PBEsol_eV": -5.71, "structures_in_PBEsol": {"surface_cell_ang": [[10.15, 0.0], [-5.07, 8.79]], "flat": {"shape": "a line", "raised_atoms": 0, "distances_between_neighbours_ang": [2.44, 2.47, 2.74, 2.83, 2.91], "each_atom's_nearest_in_the_slab_ang": ["H 2.10, H 2.13, N 2.14, N 2.23, N 2.33, H 2.34", "N 2.09, H 2.14, H 2.19, N 2.23", "N 2.03, H 2.05, N 2.09, H 2.20, N 2.27", "N 2.06, H 2.10, N 2.12, H 2.14, H 2.17, N 2.17", "N 2.08, H 2.09, N 2.10, N 2.13, H 2.14, H 2.23", "N 2.06, H 2.07, N 2.08, N 2.12, H 2.17, H 2.24"], "heights_over_the_clean_slab's_highest_atom_but_H_ang": [1.54, 1.69, 1.35, 1.33, 1.31, 1.27], "largest_move_of_a_slab_atom_but_H_ang": 0.15, "bader_charge_e": 3.63, "atoms'_Hirshfeld_moments_muB": [4.4, -4.1, 3.9, -4.2, 4.2, -4.4], "moment_of_the_cell_muB": -0.2, "work_function_eV": 4.37, "binding_within_the_cluster_lifted_off_and_frozen_eV": 4.98, "binding_of_that_frozen_cluster_to_the_slab_eV": 8.33, "distance_to_its_periodic_image_ang": 4.3, "atoms_from_its_middle_ang": ["Mn 5.30 -3.69 0.12", "Mn 3.29 -2.26 0.28", "Mn 1.51 -0.62 -0.06", "Mn -0.88 0.72 -0.09", "Mn -3.38 2.21 -0.10", "Mn -5.84 3.63 -0.15"], "nearest_slab_atoms_ang": ["N 0.91 0.86 -1.31", "H 1.14 1.37 -0.40", "N -1.67 -0.72 -1.32", "N -6.74 2.20 -1.32", "H -3.87 4.23 -0.37", "N -4.12 3.77 -1.32", "N -4.20 0.73 -1.32", "N 0.86 -2.17 -1.31", "N 3.45 -3.64 -1.28", "H 6.25 -5.49 -0.39", "H -1.25 2.77 -0.41", "N -6.71 5.15 -1.32", "N -1.62 2.30 -1.29", "H 6.05 -1.75 -0.39", "H 3.12 -4.25 -0.49", "H -4.38 0.34 -0.37", "N 5.97 -5.12 -1.33", "H -6.94 1.78 -0.39", "H -1.90 -1.16 -0.41", "H 3.85 -0.26 -0.40", "H 0.56 -2.57 -0.40", "N 6.00 -2.16 -1.34", "N 3.44 -0.66 -1.27", "H -7.00 5.53 -0.40", "Ta 5.13 -3.63 -2.63", "Ta 0.03 -0.70 -2.61", "Ta -5.03 2.21 -2.61", "Ta 2.58 -2.17 -2.60", "Ta -2.50 0.75 -2.60", "Ta -7.58 3.69 -2.63", "Ta -5.03 5.17 -2.65", "Ta -2.49 3.70 -2.68", "Ta 2.58 0.77 -2.66", "Ta 0.04 2.25 -2.67"]}, "heaped": {"shape": "three-dimensional", "raised_atoms": 3, "distances_between_neighbours_ang": [2.25, 2.25, 2.28, 2.29, 2.29, 2.3, 2.3, 2.3, 2.3, 2.31, 2.33, 2.33, 3.24, 3.24, 3.26], "each_atom's_nearest_in_the_slab_ang": ["N 1.92, N 1.93, N 2.10", "N 1.92, N 1.93, N 2.09", "N 1.92, N 1.93, N 2.10", "N 2.26, H 2.36", "N 2.25, H 2.36", "N 2.27, H 2.33"], "heights_over_the_clean_slab's_highest_atom_but_H_ang": [0.73, 0.76, 0.73, 2.63, 2.63, 2.65], "largest_move_of_a_slab_atom_but_H_ang": 0.76, "bader_charge_e": 1.76, "atoms'_Hirshfeld_moments_muB": [-0.1, -0.6, -0.1, 2.6, 2.7, -3.1], "moment_of_the_cell_muB": 1.4, "work_function_eV": 3.44, "binding_within_the_cluster_lifted_off_and_frozen_eV": 10.34, "binding_of_that_frozen_cluster_to_the_slab_eV": 6.73, "distance_to_its_periodic_image_ang": 7.7, "atoms_from_its_middle_ang": ["Mn -0.67 1.14 -0.96", "Mn -0.67 -1.17 -0.93", "Mn 1.32 -0.01 -0.96", "Mn 0.68 -1.11 0.94", "Mn -1.30 0.02 0.94", "Mn 0.65 1.13 0.96"], "nearest_slab_atoms_ang": ["N 1.09 -1.91 -1.13", "N -2.20 -0.01 -1.13", "N 1.09 1.89 -1.14", "N -1.67 -2.89 -1.56", "N 3.33 0.00 -1.56", "N -1.67 2.88 -1.56", "H 1.53 2.65 -0.57", "H 1.54 -2.68 -0.59", "H -3.09 -0.01 -0.59", "H -1.86 -3.22 -0.61", "H -1.85 3.21 -0.61", "H 3.70 0.00 -0.61", "Ta 0.00 0.01 -3.11", "Ta 2.53 -1.50 -2.86", "Ta -2.57 1.44 -2.86", "Ta 2.54 1.50 -2.86", "Ta 0.03 2.95 -2.86", "Ta 0.03 -2.95 -2.86", "Ta -2.57 -1.45 -2.86"]}, "reacted": {"shape": "planar", "distances_between_neighbours_ang": [2.65, 2.67, 2.7, 2.72, 2.73, 2.77, 2.78, 2.78, 2.81], "each_atom's_nearest_in_the_slab_ang": ["N 1.89, H 1.90, N 1.91, N 2.04", "H 1.88, H 1.89, H 1.92, N 1.97, N 2.04, N 2.09", "H 1.75, H 1.77, N 1.95, N 1.96, N 2.10", "H 1.89, N 1.91, H 1.96, N 1.97, N 2.12", "H 1.68, H 1.70, N 1.89, N 2.03, N 2.04", "H 1.71, H 1.87, N 1.92, N 1.95, N 2.09"], "heights_over_the_clean_slab's_highest_atom_but_H_ang": [1.04, 1.22, 1.15, 1.15, 1.13, 1.13], "slab_bonds_parted": {"H–N": 5}, "largest_move_of_a_slab_atom_but_H_ang": 0.16, "bader_charge_e": 6.42, "atoms'_Hirshfeld_moments_muB": [3.4, -3.1, -2.9, 3.4, 2.8, -3.0], "moment_of_the_cell_muB": 0.9, "work_function_eV": 3.77, "distance_to_its_periodic_image_ang": 5.3, "atoms_from_its_middle_ang": ["Mn -0.34 2.98 -0.10", "Mn -0.48 0.27 0.08", "Mn 1.95 1.64 0.01", "Mn 1.93 -1.13 0.02", "Mn -2.73 -1.23 -0.01", "Mn -0.34 -2.53 -0.01"], "nearest_slab_atoms_ang": ["H -2.09 -0.06 1.02", "H -1.93 -2.38 0.96", "H 0.23 -1.27 0.99", "H 2.50 0.35 1.05", "H 0.46 1.63 0.98", "N -1.21 -1.20 -1.13", "N -1.26 1.65 -1.08", "N 1.23 0.22 -1.13", "N 1.32 3.15 -1.04", "N 1.29 -2.68 -1.01", "N -3.77 -2.67 -0.99", "N -3.78 0.20 -1.02", "N -1.24 4.59 -0.98", "N -1.23 -4.13 -1.02", "N 3.77 1.70 -1.02", "N 3.79 -1.24 -1.01", "H -3.89 0.72 -0.13", "H 4.23 1.67 -0.09", "H 4.25 -1.16 -0.09", "H -1.57 -4.51 -0.12", "H -3.98 -3.20 -0.13", "H -1.56 5.04 -0.11", "Ta 0.44 1.70 -2.42", "Ta -2.11 -2.71 -2.36", "Ta 0.45 -1.25 -2.42", "Ta -2.11 0.24 -2.38", "Ta -2.12 3.15 -2.33", "Ta 0.45 4.63 -2.33", "Ta 2.98 0.23 -2.35", "Ta 0.45 -4.18 -2.32", "Ta 2.98 3.17 -2.34", "Ta 2.97 -2.72 -2.32", "Ta -4.67 -1.24 -2.33"]}}, "lone_adatom": {"binding_against_the_free_atom_eV": {"PBEsol": 2.99, "r²SCAN+rVV10": 2.63, "RPBE": 1.76}, "in_PBEsol": {"each_atom's_nearest_in_the_slab_ang": ["N 1.93, N 1.93, N 1.93"], "heights_over_the_clean_slab's_highest_atom_but_H_ang": [0.97], "largest_move_of_a_slab_atom_but_H_ang": 0.12, "bader_charge_e": 0.92, "atoms'_Hirshfeld_moments_muB": [3.8], "moment_of_the_cell_muB": 4.2, "work_function_eV": 2.57}}, "free_atom's_unpaired_electrons": {"PBEsol": 5.0, "r²SCAN+rVV10": 5.0, "RPBE": 5.0}, "clean_slab_in_PBEsol": {"work_function_eV": 2.85}, "other_runs": "Those of the lone adatom, the clean slab and the other references are in this pair's record of two atoms, and each smaller cluster's in its own.", "notes_on_the_results": {"doubts": ["With 6 Mn a learned potential gave a lower structure that came too near its periodic image, such as an endless chain, so a larger cell may hold a lower and longer shape.", "With 1, 2, 3, 4, 5 and 6 Mn a reacted structure lies lower in PBEsol, so the intact ones that the energies use are only metastable.", "The program questioned the state or energy of the lone adatom in r²SCAN+rVV10 (lower_energy_magnetic_state), the heaped cluster of 5 in r²SCAN+rVV10 (lower_energy_magnetic_state), the flat cluster in r²SCAN+rVV10 (lower_energy_magnetic_state), the heaped cluster in r²SCAN+rVV10 (lower_energy_magnetic_state, unconfirmed_state) and the clean slab in r²SCAN+rVV10 (lower_energy_magnetic_state).", "The clean slab is magnetic in r²SCAN+rVV10, which may be an artefact, and the energies there include whatever of that magnetism the metal quenches."]}, "run_times": ["relaxations with a learned potential, and not DFT, 4 runs (114 atoms): 1 to 41 s each on one shared H100.", "search for a cluster's structures on the learned potential PET-MAD-S v1.6.0 (114 atoms): 1,693 s on 8 vCPUs (AMD EPYC).", "search for a cluster's structures on the learned potential PET-OMat-S v1.0.0 (114 atoms): 604 s on 8 vCPUs (Intel Xeon).", "PBEsol points of a first look at a cluster (first steps chosen on PET-MAD-S v1.6.0, corrected to them), in the DFT code, 8 runs (114 atoms): 26 to 51 s each on one H100.", "PBEsol points of a first look at a cluster (first steps chosen on PET-OMat-S v1.0.0, corrected to them), in the DFT code, 8 runs (114 atoms): 24 to 45 s each on one H100.", "PBEsol points of a first look at a cluster, in the DFT code, 5 runs (114 atoms): 17 to 29 s each on one H100.", "PBEsol points that relax a cluster (first steps chosen on PET-OMat-S v1.0.0, corrected to them), in the DFT code, 3 runs (114 atoms): 28 to 49 s each on one H100.", "PBEsol points that relax a cluster, in the DFT code, 3 runs (114 atoms): 24 to 28 s each on one H100.", "PBEsol points that relax a cluster (first steps chosen on PET-MAD-S v1.6.0, corrected to them), in the DFT code, 3 runs (114 atoms): 29 to 36 s each on one H100.", "PBEsol points that relax a cluster, with the search for lower states (first steps chosen on PET-OMat-S v1.0.0, corrected to them), in the DFT code, 2 runs (114 atoms): 80 to 103 s each on one H100.", "PBEsol points that relax a cluster, with the search for lower states (first steps chosen on PET-MAD-S v1.6.0, corrected to them), in the DFT code, 3 runs (114 atoms): 88 to 185 s each on one H100.", "PBEsol points that relax a cluster, with the search for lower states, in the DFT code (114 atoms): 66 s on one H100.", "search for a cluster's structures at the lone adatom's depth, on the learned potential PET-MAD-S v1.6.0, 3 runs (114 atoms): 206 to 519 s each on 16 vCPUs (AMD EPYC, Intel Xeon).", "search for a cluster's structures at the lone adatom's depth, on the learned potential PET-OMat-S v1.0.0, 3 runs (114 atoms): 192 to 236 s each on 16 vCPUs (AMD EPYC, Intel Xeon).", "r²SCAN+rVV10 points that relax a cluster, with the search for lower states (first steps chosen on PET-OMat-S v1.0.0, corrected to them), in the DFT code, 2 runs (114 atoms): 237 to 323 s each on one H100.", "RPBE points that relax a cluster, with the search for lower states (first steps chosen on PET-OMat-S v1.0.0, corrected to them), in the DFT code, 2 runs (114 atoms): 126 to 160 s each on one H100.", "PBEsol single points of a cluster lifted off its slab, with the search for lower states, in the DFT code, 2 runs (6 atoms): 19 to 21 s each on one H100."]}